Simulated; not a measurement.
{"reaction": "HfI4 + GeH2 → Hf(GeH2I)I3", "what": "Insertion in the gas: GeH2 inserts into the Hf–I bond.", "about": "One reaction of two uncharged molecules in the gas. The first is a precursor for atomic layer or chemical vapour deposition, a fragment of one or the product of its earlier exchanges, and the other a co-reactant, etchant, by-product or radical that it may meet. Such reactions run where doses overlap, and are only analogues of those on a surface. The reaction was listed by rule, so the same pair may react faster in another way, and its molecules may never have been made. Each is taken as a monomer, though some, such as BH3 and many of Al's, dimerise. Formulas show which atoms are joined, and no multiple bonds.", "method": {"program": "PySCF 2.15.1, in Gaussian basis sets with density fitting. Elements beyond Kr have scalar-relativistic core potentials, and lighter ones no relativity.", "search": "The learned potential OrbMol-v2 searched each molecule's shapes, conformers and spins. It sought the path from random guesses with the bonds half made, and by drawing the free molecules together, and followed each saddle down on both sides. Isomers of one complex are taken to interconvert freely.", "structures": "The lowest few forms of each molecule and the lowest path's saddles were relaxed in ωB97X-D3(BJ), in def2-TZVP with def2-SVP on C and H. So were that path's intermediates, and the reactants' complex and the deepest one where the potential binds them by over 34 kJ/mol, in one whole spin. That functional also gave the harmonic vibrations (by finite differences), the dipoles, the Mayer bond orders and the Hirshfeld charges, whose free atoms are spherical, spin-restricted Hartree–Fock ones.", "energies": "Single points on those structures in def2-TZVPD, with no counterpoise correction. ωB97M-V is the main method, and each molecule has the spin that is lowest in it. Open shells are unrestricted, and so is a singlet saddle, pair's complex or molecule with a partly filled d shell, where ωB97X-D3(BJ) finds that lower. Those states were tested for stability only in that functional, from which the others start. The d⁰ molecules of Cr, Ru and Os were tested too, unless a doubt says otherwise, but are taken as open shells only where all four functionals prefer that by 8 kJ/mol or more, since exact exchange favours it. Other singlet molecules are restricted and untested. r²SCAN has no exact exchange, and usually puts barriers too low. Spin–orbit coupling is left out, but for the levels of free O, OH and halogen atoms, which are from separate first-order PBE0 runs in our DFT code.", "CCSD(T)": "On restricted Hartree–Fock orbitals with a frozen core, in def2-TZVPP, plus MP2's change on going to def2-QZVPP. It isn't extrapolated to a complete basis. Transition metals' outer s and p shells, and the d shells of Ga to Br and In to I, are correlated in these valence bases with no counterpoise correction, which overbinds their saddles and complexes (by up to 26 kJ/mol, or 39%, in a few tests in MP2).", "thermal_terms": "Ideal gases at 1 bar, of rigid rotors with unscaled harmonic vibrations, each in one conformer. The entropy of modes under about 100 cm⁻¹ is damped by Grimme's formula. All the methods share these terms.", "rates": "Transition-state theory from the free reactants over each saddle, with Eckart's tunnelling. That is in series with their meeting, as hard spheres 5 Å across, and with the products' parting, by detailed balance with such a meeting (or for a single product, with its falling apart at kT/h). They're forward rates, in the limit of high pressure, with any complex in a steady state. An error of 10 kJ/mol changes one eightfold at 300 °C. The shared entropies' error can be tenfold too, and isn't in the spread."}, "known_errors": ["Against measurements on small molecules, ωB97M-V missed three of our five marks. Its reaction enthalpies are off by 7 kJ/mol on average (8%) in 27 cases with no transition metal, which passed, and by 20 (24%) in 14 with one, which missed. Its 16 rates of abstraction are off threefold on average, which passed. Its 12 other rates are off twentyfold, and their changes between like cases by 106%, which missed. The worst are its only two of transition metals: Ti(NMe2)4 with NH3 is ten million times too slow, for no known reason, and Fe(CO)4 with H2, which changes spin, 20,000 times too fast. Its 20 activation energies are off by 7 kJ/mol (42%), which missed. In that order CCSD(T), which lacks that Ti case, is off by 6%, 16%, elevenfold, eightfold and 21%. Four more cases have no calculated rate. Nearly all the rates are of silanes and germanes, and none is of Mo, W, Ru, Rh or Ir, nor of an exchange between centres, a silylation, an addition to an oxo or a transfer of O.", "In 47 random cases with a rate, most of them small, a separate search from other random starts gave one over ten times higher in 1 (2%), by 300,000 times, and over ten times lower in 2.", "DFT refines only the potential's lowest saddle for a stage, unless that fails. "], "molecules": {"HfI4": {"spin": "singlet", "reacting_bonds": ["Hf–I 2.64 Å, order 1.26"], "charges_e": ["Hf +0.39"], "dipole_D": 0.0, "symmetry_number": 12}, "GeH2": {"spin": "singlet", "dipole_D": 0.05, "symmetry_number": 2}, "Hf(GeH2I)I3": {"spin": "singlet", "reacting_bonds": ["Hf–Ge 2.68 Å, order 0.79", "Ge–I 2.63 Å, order 0.75"], "charges_e": ["Hf +0.32", "Ge +0.15"], "dipole_D": 2.48, "symmetry_number": 1}}, "the_parted_bond_in_the_product": "Hf–I 2.88 Å, order 0.60", "reaction_enthalpy_at_298_K_kJ_mol": {"ωB97M-V": -111.6, "PW6B95-D3(BJ)": -122.4, "PBE0-D3(BJ)": -131.8, "r²SCAN-D4": -126.3, "CCSD(T)": -120.9, "range": "20.2 kJ/mol, 16% of their mean size", "signs": "agree"}, "of_which_zero_point_kJ_mol": 12.5, "reaction_entropy_at_298_K_J_mol_K": -143.4, "ωB97M-V_reaction_free_energy_at_1_bar_kJ_mol": {"100 °C": -57.7, "200 °C": -42.9, "300 °C": -28.3, "400 °C": -13.8}, "paths": [{"whole_spin": "singlet", "tries": 64, "path": "The lowest found. A lower one may exist.", "stages": [{"no_barrier": "On the potential the free reactants can fall together into the product with no barrier. ωB97X-D3(BJ) single points at 23 places on that approach, from +4 to -162 kJ/mol over those molecules in their lowest spins, show none over 4 kJ/mol, though one between two of them wouldn't show, and that functional and basis tend to bind more than ωB97M-V does."}], "lowest_complexes_found": [{"what": "an intermediate with both the old and the new bonds, off the path that was found", "enthalpy_over_the_free_reactants_at_298_K_kJ_mol": {"ωB97M-V": -132.9, "PW6B95-D3(BJ)": -150.5, "PBE0-D3(BJ)": -147.9, "r²SCAN-D4": -140.9, "range": "17.6 kJ/mol, 12% of their mean size", "signs": "agree"}, "entropy_at_298_K_J_mol_K": -153.5, "parting": ["Hf–I 2.88 Å, order 0.59"], "forming": ["Hf–Ge 2.90 Å, order 0.43", "Ge–I 2.66 Å, order 0.76"], "other_bonds_between_the_two": ["Hf–H 2.10 Å, order 0.29", "Hf–H 2.10 Å, order 0.29"], "charge_on_the_first_reactants_atoms_e": -0.07}]}], "rates": {"no_saddle": "The methods enter only by the reaction's free energy, so their agreement says nothing of the rate's error.", "°C": [100, 200, 300, 400], "log10_rate_constant_cm3_per_molecule_and_s": {"hard spheres": [-9.6, -9.5, -9.5, -9.4]}, "ωB97M-V_log10_chance_per_collision": [0.0, 0.0, 0.0, 0.0], "ωB97M-V_limited_at_300_°C_by": "the reactants' meeting, so this is only a ceiling, and the need to line up can make the real rate far lower"}, "doubts": ["A single product has to lose its energy in collisions, so at a reactor's low pressure the rate can be far lower, or the product may fall apart in another way."], "notes_on_the_results": {"doubts": ["In the product the parted bond is only 0.24 Å longer than it was, so some of it remains, as a bridge or as in a σ complex."]}, "run_times": ["search over shapes, conformers and spins, with the learned potential OrbMol-v2, 3 runs (3 to 8 atoms): 9 to 22 s each on 4 vCPUs (AMD EPYC, Intel Xeon).", "ωB97X-D3(BJ) relaxations and vibrations, and single points in four functionals, in PySCF, 2 runs (5 to 8 atoms): 308 to 2,262 s each on 8 vCPUs (AMD EPYC).", "ωB97X-D3(BJ) relaxations and vibrations, and single points in four functionals, in PySCF (3 atoms): 19 s on 4 vCPUs (AMD EPYC).", "search for a reaction's path, with the learned potential OrbMol-v2 (8 atoms): 140 s on 16 vCPUs (AMD EPYC).", "ωB97X-D3(BJ) single points along a path, in PySCF (8 atoms): 808 s on 8 vCPUs (AMD EPYC).", "ωB97X-D3(BJ) relaxation of a complex, its vibrations, and single points in four functionals, in PySCF (8 atoms): 2,512 s on 8 vCPUs (AMD EPYC).", "CCSD(T) in a triple-zeta basis, and MP2 in that and a quadruple-zeta one, in PySCF (5 atoms): 1,367 s on 16 vCPUs (AMD EPYC).", "CCSD(T) in a triple-zeta basis, and MP2 in that and a quadruple-zeta one, in PySCF (3 atoms): 7 s on 4 vCPUs (AMD EPYC).", "CCSD(T) in a triple-zeta basis, and MP2 in that and a quadruple-zeta one, in PySCF (8 atoms): 2,552 s on 32 vCPUs (AMD EPYC)."]}